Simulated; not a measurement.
{"property": "nucleation of a metal on a surface: a small cluster, flat against heaped", "metal": "Nb", "atoms": 3, "substrate": "hydroxylated α-Al₂O₃(0001), with 15.3 bridging OH per nm²", "series": ["Nb clusters on hydroxylated α-Al₂O₃(0001), with 15.3 bridging OH per nm², by the number of atoms", "Clusters of 3 atoms on hydroxylated α-Al₂O₃(0001), with 15.3 bridging OH per nm², by the metal", "Clusters of 3 Nb atoms, by the substrate"], "slab": "The slab was cut from the bulk crystal, with 4 Al–O₃–Al layers, of which the lowest is held. Each outer Al was replaced by three H. Its back is bare and relaxed. Its cell has 154 atoms.", "method": "Plane-wave PAW DFT, with a dipole correction, a 2×2 k-mesh and 0.03 eV of Gaussian smearing, from which the energies are extrapolated to none. r²SCAN+rVV10 (cutoff 570 eV) chose the structures. PBEsol (510 eV) and rev-vdW-DF2 (510 eV) relaxed those again wherever they give a value, with no wider search. All are on r²SCAN+rVV10's lattice. In the DFT code each final energy had a search for lower electronic states with collinear spins, which doesn't try every magnetic order. There is no spin–orbit, zero-point or thermal term, and no vibrations were calculated. The free atom is in each method's lowest state, which needn't be the real atom's.", "search": "The learned potentials PET-MAD-S v1.6.0 and PET-OMat-S v1.0.0 (with D3) and a third one relaxed 410 random, grown and altered starts, and any that split or came within 4.3 Å of its periodic image was dropped. r²SCAN+rVV10 at 450 eV on a 1×1 k-mesh shifted off Γ began to relax 22 of their low structures, and went on with 8, of which 4 had the full settings. A potential also chose some of the relaxations' steps, but every structure here ends on DFT's own forces (at most 0.06 eV/Å, or 0.08 in the other relaxed methods).", "definitions": "A cluster is heaped if an atom sits on top of others, or stands over 1.2 Å above one and clearly further from the slab, so an upright one counts. Any other is called flat, and can be tilted, puckered or even three-dimensional. Either may be a saddle. One under which a bond of the slab has parted counts apart, as reacted. Reactions, alloying and defects weren't searched for. But for their difference, the energies are of the lower of flat and heaped, and a positive binding is a gain.", "known_errors": "This method missed our own marks against measurements. In r²SCAN+rVV10, dimers' binding on metals had a median error of 47% (0.09 eV; always guessing the measured median gives 34%), too strong in 6 of 14, with the right sign in 10 of 11 changes over 0.1 eV. Lone atoms' binding, nearly all on metals, had a median error of 26% (0.53 eV; always guessing the measured median gives 15%), too strong in 21 of 26, with the right sign in 48 of 62 changes over 0.1 eV. Whether the flat cluster of six is the lower gave the observed wetting in 50 of 59 pairs, and wrongly said 'wets' in 9 and 'does not wet' in 0, while guessing that metals alone are wetted gets 50. No nitride, silica or passivated face was among these. A search of twice the effort from another seed, on 25 random pairs of this sort, ended over 0.1 eV lower for 8 of 129 structures and as much higher for 1 (by at most 1.2 eV, or 11% of that one's binding against free atoms). It found 6 forms that the first hadn't, and missed 3. With a denser mesh (and a metal one layer thicker) or a wider sheet, the binding per atom of 12 clusters of four against free atoms moved by at most 0.09 eV (2%). Heaped less flat moved by at most 0.11 eV (10% of its mean size), but for one case whose new search missed the lowest heap, by 2.0 eV.", "doubts": ["Some of these results are doubtful; see the notes after them."], "energies_eV": {"heaped less flat, for the whole cluster (positive if flat is lower)": {"r²SCAN+rVV10": -0.01, "PBEsol": -0.25, "rev-vdW-DF2": -0.19}, "binding per atom, against lone adatoms": {"r²SCAN+rVV10": 1.75, "PBEsol": 2.68, "rev-vdW-DF2": 2.46}, "binding of the last atom, against a lone adatom": {"r²SCAN+rVV10": 2.57, "PBEsol": 3.77, "rev-vdW-DF2": 3.42}, "energy per atom over the bulk metal": {"r²SCAN+rVV10": 3.54, "PBEsol": 3.58, "rev-vdW-DF2": 3.41}, "binding per atom, against free atoms": {"r²SCAN+rVV10": 3.22, "PBEsol": 4.13, "rev-vdW-DF2": 3.94}}, "agreement_on_the_sign": {"heaped less flat, for the whole cluster (positive if flat is lower)": "too close to tell, as a value is within 0.05 eV of zero", "binding per atom, against lone adatoms": "all 3 methods agree"}, "reacted_over_the_lowest_intact_in_r²SCAN+rVV10_eV": -2.21, "structures_in_r²SCAN+rVV10": {"surface_cell_ang": [[12.58, 0.0], [-6.29, 10.89]], "flat": {"shape": "planar", "raised_atoms": 0, "distances_between_neighbours_ang": [2.31, 2.35, 2.48], "each_atom's_nearest_in_the_slab_ang": ["O 2.26", "O 2.25, H 2.59", "O 2.30"], "heights_over_the_clean_slab's_highest_atom_but_H_ang": [2.23, 2.22, 2.3], "largest_move_of_a_slab_atom_but_H_ang": 0.12, "bader_charge_e": 0.31, "atoms'_Hirshfeld_moments_muB": [0.0, 0.0, 0.5], "moment_of_the_cell_muB": 1.0, "highest_filled_and_lowest_empty_level_on_the_mesh_from_the_vacuum_eV": [-3.34, -2.54], "binding_within_the_cluster_lifted_off_and_frozen_eV": 7.2, "binding_of_that_frozen_cluster_to_the_slab_eV": 2.44, "distance_to_its_periodic_image_ang": 10.2, "atoms_from_its_middle_ang": ["Nb -0.35 1.35 -0.02", "Nb 1.33 -0.47 -0.03", "Nb -0.98 -0.87 0.05"], "nearest_slab_atoms_ang": ["O 1.51 -0.50 -2.28", "O -0.38 1.56 -2.26", "O -1.20 -1.03 -2.24", "H 1.71 -1.45 -2.40", "H 0.35 2.21 -2.38", "H -2.00 -0.48 -2.38", "H -2.78 1.22 -1.37", "H 0.37 -2.86 -1.39", "H 2.51 1.75 -1.40", "H -1.98 3.32 -1.38", "H -1.98 -3.26 -1.37", "H -3.57 -0.93 -1.93"]}, "heaped": {"shape": "planar", "raised_atoms": 1, "distances_between_neighbours_ang": [2.25, 2.43, 2.44], "each_atom's_nearest_in_the_slab_ang": ["O 2.20", "O 2.44, H 2.66", "H 2.62"], "heights_over_the_clean_slab's_highest_atom_but_H_ang": [2.02, 2.4, 3.25], "largest_move_of_a_slab_atom_but_H_ang": 0.2, "bader_charge_e": 0.29, "atoms'_Hirshfeld_moments_muB": [1.0, 0.1, -0.1], "moment_of_the_cell_muB": 1.0, "highest_filled_and_lowest_empty_level_on_the_mesh_from_the_vacuum_eV": [-3.4, -2.56], "binding_within_the_cluster_lifted_off_and_frozen_eV": 7.22, "binding_of_that_frozen_cluster_to_the_slab_eV": 2.43, "distance_to_its_periodic_image_ang": 10.3, "atoms_from_its_middle_ang": ["Nb 0.33 -1.29 -0.54", "Nb 0.79 1.07 -0.16", "Nb -1.12 0.22 0.69"], "nearest_slab_atoms_ang": ["O 0.16 -0.85 -2.68", "O 0.97 1.70 -2.51", "H -0.72 -0.43 -2.76", "H -1.37 1.27 -1.70", "H 1.72 2.33 -2.53", "H 2.95 -0.13 -1.70", "O -0.69 -3.22 -2.52", "O 1.83 -2.88 -2.59", "H -2.43 -1.12 -1.72", "H -0.57 3.44 -1.70", "H 2.58 -2.25 -2.56", "H -0.27 -4.07 -2.32"]}, "reacted": {"shape": "planar", "distances_between_neighbours_ang": [2.3, 2.47, 2.48], "each_atom's_nearest_in_the_slab_ang": ["O 2.22", "H 1.94, O 1.99", "H 2.01, O 2.24"], "heights_over_the_clean_slab's_highest_atom_but_H_ang": [2.2, 1.89, 2.23], "slab_bonds_parted": {"H–O": 1}, "largest_move_of_a_slab_atom_but_H_ang": 0.12, "bader_charge_e": 1.42, "atoms'_Hirshfeld_moments_muB": [0.1, 0.3, 0.3], "moment_of_the_cell_muB": 1.0, "highest_filled_and_lowest_empty_level_on_the_mesh_from_the_vacuum_eV": [-3.19, -2.49], "distance_to_its_periodic_image_ang": 10.2, "atoms_from_its_middle_ang": ["Nb -0.99 -0.92 0.09", "Nb 1.39 -0.38 -0.22", "Nb -0.40 1.30 0.13"], "nearest_slab_atoms_ang": ["H 1.40 1.12 1.01", "O 1.31 -0.39 -2.20", "O -1.39 -0.98 -2.09", "O -0.59 1.61 -2.09", "H 0.14 2.26 -2.21", "H -2.18 -0.41 -2.22", "H 2.29 1.91 -1.25", "H 0.96 -2.44 -2.14", "H -2.99 1.27 -1.22", "H -2.10 -3.27 -1.26", "H -2.15 3.35 -1.25", "O 3.82 0.03 -2.09", "O 2.18 2.08 -2.19", "Al -0.17 0.05 -3.06", "O 0.20 -3.04 -2.15", "O 3.07 -2.62 -2.12", "H -3.77 -0.85 -1.86"]}}, "lone_adatom": {"binding_against_the_free_atom_eV": {"r²SCAN+rVV10": 1.46, "PBEsol": 1.45, "rev-vdW-DF2": 1.48}, "in_r²SCAN+rVV10": {"each_atom's_nearest_in_the_slab_ang": ["O 2.22"], "heights_over_the_clean_slab's_highest_atom_but_H_ang": [2.21], "largest_move_of_a_slab_atom_but_H_ang": 0.07, "bader_charge_e": 0.09, "atoms'_Hirshfeld_moments_muB": [4.4], "moment_of_the_cell_muB": 5.0, "highest_filled_and_lowest_empty_level_on_the_mesh_from_the_vacuum_eV": [-3.16, -1.63]}}, "free_atom's_unpaired_electrons": {"r²SCAN+rVV10": 5.0, "PBEsol": 5.0, "rev-vdW-DF2": 5.0, "HSE06+D3(BJ)": 5.0}, "bulk_metal_cohesive_energy_eV": {"r²SCAN+rVV10": 6.76, "PBEsol": 7.7, "rev-vdW-DF2": 7.34}, "clean_slab_in_r²SCAN+rVV10": {"band_edges_from_the_vacuum_on_a_3x3_mesh_through_Gamma_eV": [-5.57, -0.57]}, "other_runs": "Those of the lone adatom, the clean slab and the other references are in this pair's record of two atoms, and each smaller cluster's in its own.", "notes_on_the_results": {"doubts": ["Under the flat cluster of 2, a slab atom over 4.5 Å away moved by 1.5 Å, so its energy may include a change of the surface itself.", "Under the heaped cluster, a slab atom over 4.5 Å away moved by 1.1 Å, so its energy may include a change of the surface itself.", "With 1, 2 and 3 Nb a reacted structure lies lower in r²SCAN+rVV10, so the intact ones that the energies use are only metastable.", "The program questioned the state or energy of the free atom in PBEsol (fractionally_occupied_shell) and the free atom in rev-vdW-DF2 (fractionally_occupied_shell)."]}, "run_times": ["relaxations with a learned potential, and not DFT, 4 runs (157 atoms): 2 to 28 s each on one shared H100.", "search for a cluster's structures on the learned potential PET-MAD-S v1.6.0 (157 atoms): 1,431 s on 8 vCPUs (AMD EPYC).", "search for a cluster's structures on the learned potential PET-OMat-S v1.0.0 (157 atoms): 1,872 s on 8 vCPUs (AMD EPYC).", "r²SCAN+rVV10 points of a first look at a cluster, in the DFT code, 12 runs (157 atoms): 15 to 29 s each on one H100.", "r²SCAN+rVV10 points of a first look at a cluster (first steps chosen on PET-MAD-S v1.6.0, corrected to them), in the DFT code, 4 runs (157 atoms): 27 to 37 s each on one H100.", "r²SCAN+rVV10 points of a first look at a cluster (first steps chosen on PET-OMat-S v1.0.0, corrected to them), in the DFT code, 6 runs (157 atoms): 25 to 34 s each on one H100.", "r²SCAN+rVV10 points that relax a cluster (first steps chosen on PET-MAD-S v1.6.0, corrected to them), in the DFT code, 2 runs (157 atoms): 23 s each on one H100.", "r²SCAN+rVV10 points that relax a cluster (first steps chosen on PET-OMat-S v1.0.0, corrected to them), in the DFT code, 3 runs (157 atoms): 38 to 79 s each on one H100.", "r²SCAN+rVV10 points that relax a cluster, in the DFT code, 3 runs (157 atoms): 18 to 32 s each on one H100.", "r²SCAN+rVV10 points that relax a cluster, with the search for lower states (first steps chosen on PET-MAD-S v1.6.0, corrected to them), in the DFT code, 2 runs (157 atoms): 71 to 82 s each on one H100.", "r²SCAN+rVV10 points that relax a cluster, with the search for lower states (first steps chosen on PET-OMat-S v1.0.0, corrected to them), in the DFT code (157 atoms): 130 s on one H100.", "r²SCAN+rVV10 points that relax a cluster, with the search for lower states, in the DFT code (157 atoms): 47 s on one H100.", "PBEsol points that relax a cluster, with the search for lower states (first steps chosen on PET-MAD-S v1.6.0, corrected to them), in the DFT code (157 atoms): 47 s on one H100.", "rev-vdW-DF2 points that relax a cluster, with the search for lower states (first steps chosen on PET-MAD-S v1.6.0, corrected to them), in the DFT code (157 atoms): 44 s on one H100.", "r²SCAN+rVV10 single points of a cluster lifted off its slab, with the search for lower states, in the DFT code, 2 runs (3 atoms): 13 to 18 s each on one H100.", "PBEsol points that relax a cluster, with the search for lower states (first steps chosen on PET-OMat-S v1.0.0, corrected to them), in the DFT code (157 atoms): 64 s on one H100.", "rev-vdW-DF2 points that relax a cluster, with the search for lower states (first steps chosen on PET-OMat-S v1.0.0, corrected to them), in the DFT code (157 atoms): 60 s on one H100."]}